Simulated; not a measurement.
{"material": "I4/mmm TiAl₃(112) on Pnnm PtO₂(010)", "family": "metals on semiconductors and insulators", "design": {"substrate": "PtO2", "film": "TiAl3", "fit": 1}, "method": "One abrupt interface between two stoichiometric slabs in vacuum, at 0 K, with the film strained to the substrate. Indices are on the axes of each space group's standard setting. Each crystal was relaxed beforehand in r²SCAN+rVV10 in VASP. The learned potential PET-MAD ranked its faces and endings, and with D3 chose the arrangement, and but for magnetic metals and some other magnets set the film's thinning and inner displacements and each slab's far face, which DFT holds as they are. r²SCAN+rVV10 in our DFT code (PAW, 480 eV, dipole correction) relaxed up to 6 Å on each side of the interface, and the same atoms of each slab alone, for up to three pairs of endings. The values are those of the pair with the highest work of separation less the cost of its two cuts, which is the potential's less what the bare slabs gain in DFT. Band edges are those of the unstrained bulk crystals in HSE06, plus any spin–orbit shift from r²SCAN in VASP, lined up by the atoms' potentials in each slab's middle, and followed to the interface along any field there.", "check_against_measurements": {"summary": "The barriers were compared with published measurements on 249 pairs, whatever face was measured and with a pair's two barriers related by its measured gap, and were 0.45 eV off for electrons and 0.53 for holes (root mean square), with the largest misses on wide gaps. Their differences between two substrates under one metal beat predicting none, though for electrons only narrowly without the gaps of over 5 eV, but those between two metals on one substrate didn't: they were 0.44 eV off against 0.38, though 70% of those measured at 0.2 eV or more had the right sign. The works were compared with those of 62 pairs, mostly from liquid drops on ceramics or glass and then raised by 28% (the median by which the solid metals' calculated surface energies exceed their liquids' measured surface tensions), and were 0.76 J/m² too high on average, most of all on nitrides, SiC and diamond, and their differences were worse than predicting none (1.04 against 0.54 J/m²). The dipole is unchecked. Where two metals' barriers were calculated to differ by 0.65 eV or more, the measured difference was typically a third of that, so a ranking of metals is the calculation's, and may not hold in real contacts. The 25 electron barriers that were calculated at 0.6 eV or less, with 1.5 eV or more for holes, were 0.5 eV too low on average. About a fifth of the library was added after this comparison: most of its magnets, ordered alloys and semimetals, every crystal of over 24 atoms, and those with Pr, Nd or a noble gas. Eleven electron barriers with those metals, seven of them Cr's, were then 0.77 eV off, or 0.43 without Cr on BN, which was 2.2 eV too low. Three more were stopped unfinished.", "properties": {"electron barrier": {"bar": "missed, with an error in a change of substrate of 0.63 eV, against a bar of 0.40 and 1.31 for predicting no change", "least_change_taken_as_resolved": "0.65 eV"}, "hole barrier": {"bar": "missed, with an error in a change of substrate of 0.80 eV, against a bar of 0.40 and 1.71 for predicting no change", "least_change_taken_as_resolved": "0.8 eV"}}, "failed": {"a barrier's change between two metals on one substrate": "an error of 0.44 eV, against a bar of 0.40 and 0.38 for predicting no change", "work of separation": "an error in a change of 1.04 J/m², against a bar of 0.45 and 0.54 for predicting no change"}}, "known_limit": "Against measurements of liquid metals on crystals with a gap, this method's works of separation did worse than predicting no change. They are those of ideal, clean faces, and can be many times the measured ones, above all on diamond, SiC and nitrides.", "warnings": ["Nothing tests how far the two crystals would react in time, or whether this interface could be grown. Other faces, endings or oxygen contents can give very different values."], "caution": "Some of these results are doubtful; see the notes after them.", "substrate": {"formula": "PtO2", "space_group": "Pnnm", "lattice_lengths_A": [4.501, 4.525, 3.154], "face": "(010)", "cells_in_the_ending": 1, "outer_planes_before_relaxing": "O, Pt at 1.1 Å, O₂ at 2.2 Å (the cut goes through a plane of O₂, and leaves it partly filled, with O)", "on_the_relaxed_bare_face": "each element's outermost atom lies at a depth of 0.0 Å for O and 1.1 Å for Pt", "hse06_gap_eV": 2.11, "r2scan_rvv10_gap_without_spin_orbit_coupling_eV": 0.87, "spin_orbit_coupling_included": true, "bare_ionisation_energy_eV": 8.48, "bare_electron_affinity_eV": 6.36}, "film": {"formula": "TiAl3", "space_group": "I4/mmm", "lattice_lengths_A": [3.816, 3.816, 8.548], "face": "(112)", "cells_in_the_ending": 1, "outer_planes_before_relaxing": "TiAl₃, TiAl₃ at 2.3 Å", "on_the_relaxed_bare_face": "each element's outermost atom lies at a depth of 0.0 Å for Al and 0.2 Å for Ti", "note": "The lattice lengths are the unstrained crystal's, and the bare levels the strained film's.", "bare_work_function_eV": 4.17}, "fit": "3 cells of TiAl₃(112) on 6 of PtO₂(010), with [1-10] along [101], in 85.2 Å² and 252 atoms; the film is strained by +2.5% and +1.6% in the plane and −0.4% along its normal", "values": {"electron_barrier_eV": 0.89, "hole_barrier_eV": 1.22, "work_of_separation_J_per_m2": 8.0, "shortest_distance_across_A": 1.8, "interface_dipole_eV": -3.08}, "standard_errors": {}, "definitions": {"electron_barrier_eV": "The substrate's conduction edge less the Fermi level.", "hole_barrier_eV": "The Fermi level less the substrate's valence edge.", "work_of_separation_J_per_m2": "The energy to part the interface into two relaxed slabs, with the film still strained.", "shortest_distance_across_A": "The shortest distance between an atom of the substrate and one of the film.", "interface_dipole_eV": "How far joining raises the film's levels against the substrate's, from where a common vacuum level puts them."}, "search": ["the learned potential PET-MAD, with D3's dispersion, relaxed 32 placings, and has a work of separation of 6.92 J/m² for this one", "PtO₂ ends, before relaxing and in one cell of its face, in O, Pt at 1.1 Å, O₂ at 2.2 Å (the cut goes through a plane of O₂, and leaves it partly filled, with O)", "TiAl₃ ends, before relaxing and in one cell of its face, in TiAl₃, TiAl₃ at 2.3 Å"], "other_endings": [], "bonding": "shortest distance across 1.80 Å (Al–O, the film's atom first); contacts within 1.17 times their covalent radii and 0.7 Å of both atoms' shortest: Al–O 22.3 per nm² at 1.80–2.10 Å, Ti–O 10.6 per nm² at 1.84–2.40 Å, Ti–Pt 3.5 per nm² at 2.31–2.59 Å, Al–Pt 12.9 per nm² at 2.33–2.49 Å", "structure": {"cell_A": [[3.154, 4.501, 0.0], [-12.617, 9.003, 0.0], [0.0, 0.0, 50.4]], "symbols": "O Pt O O Pt O O Pt O O Pt O O Pt O O Pt O O Pt O O Pt O O Pt O O Pt O O Pt O O Pt O O Pt O O Pt O O Pt O O Pt O O Pt O O Pt O O Pt O O Pt O O Pt O O Pt O O Pt O O Pt O O Pt O O Pt O O Pt O O Pt O O Pt O O Pt O O Pt O O Pt O O Pt O O Pt O O Pt O O Pt O O Pt O O Pt O O Pt O O Pt O O Pt O O Pt O O Pt O O Pt O O Pt O O Pt O O Pt O O Pt O O Pt O O Pt O O Pt O O Pt O O Pt O O Pt O O Pt O O Pt O O Pt O O Pt O O Pt O O Pt O Ti Al Al Al Ti Al Al Al Ti Al Al Al Ti Al Al Al Ti Al Al Al Ti Al Al Al Ti Al Al Al Ti Al Al Al Ti Al Al Al Ti Al Al Al Ti Al Al Al Ti Al Al Al Ti Al Al Al Ti Al Al Al Ti Al Al Al Ti Al Al Al Ti Al Al Al Ti Al Al Al", "substrate_atoms": 180, "positions_from_the_learned_potential_A": [[-9.46, 11.67, 7.62], [-7.89, 11.22, 8.71], [-9.47, 10.61, 9.79], [-11.04, 8.41, 9.76], [-9.46, 9.01, 10.93], [-7.89, 9.64, 12.01], [-9.46, 11.89, 12.09], [-7.89, 11.25, 13.17], [-9.46, 10.62, 14.26], [-11.04, 8.37, 14.35], [-9.46, 9.0, 15.43], [-7.89, 9.63, 16.52], [-9.46, 11.88, 16.61], [-7.89, 11.25, 17.7], [-9.46, 10.62, 18.78], [-11.04, 8.37, 18.87], [-9.46, 9.0, 19.96], [-7.89, 9.63, 21.04], [-9.46, 11.88, 21.14], [-7.89, 11.25, 22.22], [-9.46, 10.62, 23.31], [-11.04, 8.37, 23.4], [-9.48, 9.01, 24.49], [-7.89, 9.58, 25.61], [-9.44, 11.89, 25.66], [-7.86, 11.24, 26.77], [-9.43, 10.51, 27.79], [-10.97, 8.27, 28.01], [-9.61, 8.8, 29.65], [-6.53, 9.64, 30.84], [-6.31, 7.17, 7.62], [-4.73, 6.72, 8.71], [-6.31, 6.11, 9.79], [-4.73, 8.41, 9.76], [-6.31, 4.5, 10.93], [-4.73, 5.13, 12.01], [-6.31, 7.39, 12.09], [-4.73, 6.75, 13.17], [-6.31, 6.12, 14.26], [-4.73, 8.37, 14.35], [-6.31, 4.5, 15.43], [-4.73, 5.13, 16.52], [-6.31, 7.38, 16.61], [-4.73, 6.75, 17.7], [-6.31, 6.12, 18.78], [-4.73, 8.37, 18.87], [-6.31, 4.5, 19.96], [-4.73, 5.13, 21.04], [-6.31, 7.38, 21.14], [-4.73, 6.75, 22.22], [-6.31, 6.12, 23.31], [-4.73, 8.37, 23.4], [-3.16, 9.0, 24.47], [-4.73, 5.06, 25.58], [-6.32, 7.42, 25.63], [-4.75, 6.72, 26.65], [-6.32, 6.11, 27.83], [-4.68, 8.42, 27.54], [-3.29, 8.53, 29.21], [-5.01, 6.07, 30.34], [-9.46, 7.17, 7.62], [-7.89, 6.72, 8.71], [-6.31, 10.61, 9.79], [-7.89, 8.41, 9.76], [-6.31, 9.01, 10.93], [-4.73, 9.64, 12.01], [-9.46, 7.39, 12.09], [-7.89, 6.75, 13.17], [-6.31, 10.62, 14.26], [-7.89, 8.37, 14.35], [-6.31, 9.0, 15.43], [-4.73, 9.63, 16.52], [-9.46, 7.38, 16.61], [-7.89, 6.75, 17.7], [-6.31, 10.62, 18.78], [-7.89, 8.37, 18.87], [-6.31, 9.0, 19.96], [-4.73, 9.63, 21.04], [-9.46, 7.38, 21.14], [-7.89, 6.75, 22.22], [-6.31, 10.62, 23.31], [-7.89, 8.37, 23.4], [-6.31, 9.03, 24.47], [-4.74, 9.82, 25.42], [-9.47, 7.42, 25.67], [-7.89, 6.83, 26.77], [-6.3, 10.65, 27.82], [-7.82, 8.01, 28.48], [-5.82, 8.93, 29.03], [-7.6, 6.55, 30.93], [-3.16, 7.17, 7.62], [-1.58, 6.72, 8.71], [-3.16, 6.11, 9.79], [-4.73, 3.91, 9.76], [-3.16, 4.5, 10.93], [-1.58, 5.13, 12.01], [-3.15, 7.39, 12.09], [-1.58, 6.75, 13.17], [-3.15, 6.12, 14.26], [-4.73, 3.87, 14.35], [-3.15, 4.5, 15.43], [-1.58, 5.13, 16.52], [-3.15, 7.38, 16.61], [-1.58, 6.75, 17.7], [-3.15, 6.12, 18.78], [-4.73, 3.87, 18.87], [-3.15, 4.5, 19.96], [-1.58, 5.13, 21.04], [-3.15, 7.38, 21.14], [-1.58, 6.75, 22.22], [-3.15, 6.12, 23.31], [-4.73, 3.87, 23.4], [-3.16, 4.5, 24.49], [-1.55, 5.11, 25.61], [-3.15, 7.35, 25.62], [-1.57, 6.76, 26.77], [-3.18, 5.98, 27.8], [-4.7, 3.68, 28.19], [-3.14, 3.39, 29.73], [-2.23, 6.13, 30.94], [-0.0, 2.66, 7.62], [-11.04, 11.22, 8.71], [-0.0, 1.61, 9.79], [1.58, 3.91, 9.76], [-0.0, 0.0, 10.93], [-11.04, 9.64, 12.01], [-0.0, 2.89, 12.09], [1.58, 2.25, 13.17], [0.0, 1.62, 14.26], [1.58, 3.87, 14.35], [0.0, 0.0, 15.43], [-11.04, 9.63, 16.52], [-0.0, 2.88, 16.61], [1.58, 2.25, 17.7], [0.0, 1.62, 18.78], [1.58, 3.87, 18.87], [0.0, 0.0, 19.96], [-11.04, 9.63, 21.04], [-0.0, 2.88, 21.14], [1.58, 2.25, 22.22], [0.0, 1.62, 23.31], [1.58, 3.87, 23.4], [-12.61, 9.01, 24.47], [-11.03, 9.65, 25.54], [0.06, 2.91, 25.6], [-10.94, 11.3, 26.73], [0.08, 1.69, 27.82], [1.78, 3.85, 27.92], [-9.28, 13.09, 29.23], [1.09, 2.28, 30.79], [-3.16, 2.66, 7.62], [-1.58, 2.21, 8.71], [-0.0, 6.11, 9.79], [-1.58, 3.91, 9.76], [-0.0, 4.5, 10.93], [1.58, 5.13, 12.01], [-3.15, 2.89, 12.09], [-1.58, 2.25, 13.17], [-0.0, 6.12, 14.26], [-1.58, 3.87, 14.35], [0.0, 4.5, 15.43], [1.58, 5.13, 16.52], [-3.15, 2.88, 16.61], [-1.58, 2.25, 17.7], [-0.0, 6.12, 18.78], [-1.58, 3.87, 18.87], [0.0, 4.5, 19.96], [1.58, 5.13, 21.04], [-3.15, 2.88, 21.14], [-1.58, 2.25, 22.22], [-0.0, 6.12, 23.31], [-1.58, 3.87, 23.4], [-0.0, 4.52, 24.44], [1.57, 5.17, 25.53], [-3.16, 2.89, 25.67], [-1.55, 2.29, 26.68], [0.04, 6.1, 27.73], [-1.53, 3.64, 28.27], [-0.04, 4.59, 29.21], [1.72, 5.08, 30.26], [-4.83, 8.31, 42.68], [-6.61, 6.21, 42.78], [-6.23, 10.94, 42.73], [-7.77, 8.76, 42.73], [-5.26, 5.22, 40.53], [-3.66, 7.46, 40.43], [-6.56, 7.85, 40.48], [-4.98, 10.08, 40.48], [-6.67, 9.6, 38.21], [-8.25, 7.35, 38.21], [-3.78, 9.23, 38.21], [-5.36, 6.97, 38.21], [-7.05, 6.49, 35.94], [-5.47, 8.75, 35.93], [-4.16, 6.12, 35.94], [-2.59, 8.36, 35.94], [-4.24, 7.95, 33.7], [-5.78, 5.63, 33.66], [-5.57, 10.47, 33.8], [-7.08, 8.22, 33.71], [-9.5, 7.02, 31.3], [-8.17, 9.4, 31.52], [-6.64, 6.76, 29.48], [-4.76, 9.24, 31.32], [-0.62, 5.31, 42.68], [-2.4, 3.2, 42.78], [-2.03, 7.94, 42.73], [-3.56, 5.76, 42.73], [-1.05, 2.22, 40.53], [0.55, 4.46, 40.43], [-2.35, 4.85, 40.48], [-0.78, 7.08, 40.48], [-2.47, 6.6, 38.21], [-4.04, 4.35, 38.21], [0.42, 6.23, 38.21], [-1.16, 3.97, 38.21], [-2.85, 3.49, 35.94], [-1.27, 5.74, 35.93], [0.04, 3.12, 35.94], [1.62, 5.36, 35.94], [-0.17, 4.87, 33.7], [-1.58, 2.52, 33.62], [-1.4, 7.51, 33.77], [-2.97, 5.26, 33.75], [-5.12, 4.35, 31.14], [-3.37, 6.2, 29.56], [-1.85, 4.37, 31.4], [-0.49, 6.51, 31.51], [-9.04, 11.32, 42.68], [-10.81, 9.21, 42.78], [2.18, 4.93, 42.73], [0.64, 2.76, 42.73], [-9.46, 8.22, 40.53], [-7.86, 10.46, 40.43], [-10.76, 10.85, 40.48], [-9.19, 13.08, 40.48], [1.74, 3.6, 38.21], [0.16, 1.35, 38.21], [-7.99, 12.23, 38.21], [-9.57, 9.97, 38.21], [-11.26, 9.5, 35.94], [-9.68, 11.75, 35.93], [-8.37, 9.13, 35.94], [-6.79, 11.36, 35.94], [-8.46, 10.99, 33.64], [-9.96, 8.64, 33.62], [2.79, 4.46, 33.58], [1.28, 2.21, 33.73], [-0.54, 2.21, 29.48], [0.81, 4.02, 31.49], [-11.37, 9.44, 31.36], [-9.58, 11.42, 30.9]], "relaxed_positions_A": [[-9.46, 11.67, 7.62], [-7.89, 11.22, 8.71], [-9.47, 10.61, 9.79], [-11.04, 8.41, 9.76], [-9.46, 9.01, 10.93], [-7.89, 9.64, 12.01], [-9.46, 11.89, 12.09], [-7.89, 11.25, 13.17], [-9.46, 10.62, 14.26], [-11.04, 8.37, 14.35], [-9.46, 9.0, 15.43], [-7.89, 9.63, 16.52], [-9.46, 11.88, 16.61], [-7.89, 11.25, 17.7], [-9.46, 10.62, 18.78], [-11.04, 8.37, 18.87], [-9.46, 9.0, 19.96], [-7.89, 9.63, 21.04], [-9.46, 11.88, 21.14], [-7.89, 11.25, 22.22], [-9.46, 10.62, 23.31], [-11.04, 8.37, 23.4], [-9.45, 9.01, 24.47], [-7.88, 9.64, 25.58], [-9.48, 11.92, 25.66], [-7.84, 11.32, 26.71], [-9.42, 10.66, 27.81], [-10.77, 8.39, 27.86], [-9.19, 9.08, 29.59], [-6.51, 10.11, 30.82], [-6.31, 7.17, 7.62], [-4.73, 6.72, 8.71], [-6.31, 6.11, 9.79], [-4.73, 8.41, 9.76], [-6.31, 4.5, 10.93], [-4.73, 5.13, 12.01], [-6.31, 7.39, 12.09], [-4.73, 6.75, 13.17], [-6.31, 6.12, 14.26], [-4.73, 8.37, 14.35], [-6.31, 4.5, 15.43], [-4.73, 5.13, 16.52], [-6.31, 7.38, 16.61], [-4.73, 6.75, 17.7], [-6.31, 6.12, 18.78], [-4.73, 8.37, 18.87], [-6.31, 4.5, 19.96], [-4.73, 5.13, 21.04], [-6.31, 7.38, 21.14], [-4.73, 6.75, 22.22], [-6.31, 6.12, 23.31], [-4.73, 8.37, 23.4], [-3.15, 9.01, 24.49], [-4.73, 5.07, 25.61], [-6.28, 7.4, 25.65], [-4.74, 6.75, 26.71], [-6.28, 6.13, 27.87], [-4.76, 8.46, 27.62], [-3.27, 8.64, 29.14], [-4.93, 6.13, 30.42], [-9.46, 7.17, 7.62], [-7.89, 6.72, 8.71], [-6.31, 10.61, 9.79], [-7.89, 8.41, 9.76], [-6.31, 9.01, 10.93], [-4.73, 9.64, 12.01], [-9.46, 7.39, 12.09], [-7.89, 6.75, 13.17], [-6.31, 10.62, 14.26], [-7.89, 8.37, 14.35], [-6.31, 9.0, 15.43], [-4.73, 9.63, 16.52], [-9.46, 7.38, 16.61], [-7.89, 6.75, 17.7], [-6.31, 10.62, 18.78], [-7.89, 8.37, 18.87], [-6.31, 9.0, 19.96], [-4.73, 9.63, 21.04], [-9.46, 7.38, 21.14], [-7.89, 6.75, 22.22], [-6.31, 10.62, 23.31], [-7.89, 8.37, 23.4], [-6.3, 9.02, 24.48], [-4.73, 9.79, 25.46], [-9.42, 7.41, 25.64], [-7.87, 6.84, 26.79], [-6.3, 10.66, 27.76], [-7.71, 8.0, 28.52], [-5.77, 9.12, 29.14], [-7.51, 6.76, 31.05], [-3.16, 7.17, 7.62], [-1.58, 6.72, 8.71], [-3.16, 6.11, 9.79], [-4.73, 3.91, 9.76], [-3.16, 4.5, 10.93], [-1.58, 5.13, 12.01], [-3.15, 7.39, 12.09], [-1.58, 6.75, 13.17], [-3.15, 6.12, 14.26], [-4.73, 3.87, 14.35], [-3.15, 4.5, 15.43], [-1.58, 5.13, 16.52], [-3.15, 7.38, 16.61], [-1.58, 6.75, 17.7], [-3.15, 6.12, 18.78], [-4.73, 3.87, 18.87], [-3.15, 4.5, 19.96], [-1.58, 5.13, 21.04], [-3.15, 7.38, 21.14], [-1.58, 6.75, 22.22], [-3.15, 6.12, 23.31], [-4.73, 3.87, 23.4], [-3.16, 4.49, 24.49], [-1.6, 5.12, 25.59], [-3.16, 7.39, 25.68], [-1.59, 6.76, 26.8], [-3.16, 6.04, 27.91], [-4.64, 3.67, 28.24], [-2.97, 3.75, 29.71], [-2.14, 6.64, 31.18], [-0.0, 2.66, 7.62], [-11.04, 11.22, 8.71], [-0.0, 1.61, 9.79], [1.58, 3.91, 9.76], [-0.0, 0.0, 10.93], [-11.04, 9.64, 12.01], [-0.0, 2.89, 12.09], [1.58, 2.25, 13.17], [0.0, 1.62, 14.26], [1.58, 3.87, 14.35], [0.0, 0.0, 15.43], [-11.04, 9.63, 16.52], [0.0, 2.88, 16.61], [1.58, 2.25, 17.7], [0.0, 1.62, 18.78], [1.58, 3.87, 18.87], [0.0, 0.0, 19.96], [-11.04, 9.63, 21.04], [0.0, 2.88, 21.14], [1.58, 2.25, 22.22], [0.0, 1.62, 23.31], [1.58, 3.87, 23.4], [-12.63, 9.0, 24.46], [-11.03, 9.67, 25.48], [-0.04, 2.85, 25.63], [-11.08, 11.22, 26.68], [-0.07, 1.43, 27.71], [1.31, 3.28, 28.39], [-8.68, 13.47, 29.33], [1.58, 2.73, 30.84], [-3.16, 2.66, 7.62], [-1.58, 2.21, 8.71], [-0.0, 6.11, 9.79], [-1.58, 3.91, 9.76], [-0.0, 4.5, 10.93], [1.58, 5.13, 12.01], [-3.15, 2.89, 12.09], [-1.58, 2.25, 13.17], [0.0, 6.12, 14.26], [-1.58, 3.87, 14.35], [0.0, 4.5, 15.43], [1.58, 5.13, 16.52], [-3.15, 2.88, 16.61], [-1.58, 2.25, 17.7], [0.0, 6.12, 18.78], [-1.58, 3.87, 18.87], [0.0, 4.5, 19.96], [1.58, 5.13, 21.04], [-3.15, 2.88, 21.14], [-1.58, 2.25, 22.22], [0.0, 6.12, 23.31], [-1.58, 3.87, 23.4], [-0.02, 4.49, 24.47], [1.55, 5.1, 25.53], [-3.21, 2.86, 25.65], [-1.63, 2.2, 26.67], [-0.0, 5.9, 27.68], [-1.46, 3.47, 28.2], [0.03, 5.31, 29.65], [2.88, 5.47, 30.87], [-4.53, 8.77, 42.82], [-6.31, 6.66, 42.93], [-5.94, 11.39, 42.88], [-7.47, 9.22, 42.88], [-4.96, 5.67, 40.67], [-3.36, 7.91, 40.58], [-6.26, 8.3, 40.62], [-4.69, 10.54, 40.62], [-6.38, 10.05, 38.36], [-7.95, 7.8, 38.35], [-3.49, 9.68, 38.36], [-5.07, 7.42, 38.36], [-6.76, 6.95, 36.09], [-5.18, 9.2, 36.08], [-3.87, 6.58, 36.09], [-2.29, 8.82, 36.09], [-3.96, 8.36, 33.81], [-5.44, 6.02, 33.67], [-5.31, 10.94, 33.94], [-6.76, 8.67, 33.77], [-9.26, 7.47, 31.38], [-8.19, 10.15, 31.47], [-6.48, 6.89, 29.56], [-4.79, 9.46, 31.39], [-0.33, 5.77, 42.82], [-2.11, 3.66, 42.93], [-1.73, 8.39, 42.88], [-3.27, 6.22, 42.88], [-0.76, 2.67, 40.67], [0.85, 4.91, 40.58], [-2.05, 5.3, 40.62], [-0.48, 7.54, 40.62], [-2.17, 7.05, 38.36], [-3.75, 4.8, 38.35], [0.72, 6.68, 38.36], [-0.86, 4.42, 38.36], [-2.55, 3.95, 36.09], [-0.97, 6.2, 36.08], [0.34, 3.58, 36.09], [1.91, 5.81, 36.09], [0.17, 5.32, 33.85], [-1.3, 3.0, 33.7], [-1.07, 7.94, 33.91], [-2.64, 5.71, 33.89], [-5.12, 4.31, 31.03], [-3.28, 6.34, 29.73], [-1.6, 4.78, 31.42], [-0.09, 6.82, 31.58], [-8.74, 11.77, 42.82], [-10.52, 9.66, 42.93], [2.47, 5.39, 42.88], [0.94, 3.21, 42.88], [-9.17, 8.67, 40.67], [-7.57, 10.91, 40.58], [-10.47, 11.3, 40.62], [-8.89, 13.54, 40.62], [2.03, 4.05, 38.36], [0.46, 1.8, 38.35], [-7.69, 12.68, 38.36], [-9.27, 10.42, 38.36], [-10.96, 9.95, 36.09], [-9.38, 12.2, 36.08], [-8.07, 9.58, 36.09], [-6.5, 11.82, 36.09], [-8.15, 11.47, 33.81], [-9.7, 9.16, 33.69], [3.12, 4.95, 33.86], [1.59, 2.74, 33.85], [-0.25, 2.62, 29.29], [1.44, 4.47, 31.43], [-11.13, 9.98, 31.49], [-9.94, 11.51, 29.34]], "largest_force_eV_per_A": 0.052}, "notes_on_the_results": {"warnings": ["Alone, the slab of PtO₂ has states deep in its gap, as a face that isn't fully reconstructed does. Its bare levels, the dipole and the work may therefore be far from a real surface's, and so may the line-up where the crystals hardly bond.", "The joined cell has rearranged, moving an atom of O in PtO₂ by 2.2 Å and an atom of Al in TiAl₃ by 3.2 Å, and another search could end elsewhere.", "The crystals have begun to react or mix, and the values include that. These atoms have lost at least half of their shortest bonds to their own crystal, and are bonded to the other: 7 O of PtO₂ (from Pt to Al), 2 Pt of PtO₂ (from O to Al), 3 Al of TiAl₃ (from Al to O) and 1 Ti of TiAl₃ (from Al to O)."]}, "run_times": ["structure search with the learned potential PET-MAD and D3 (252 atoms): 1,043 s on 16 vCPUs (AMD EPYC).", "r²SCAN+rVV10 potentials and edges of a bulk crystal in our DFT code (6 atoms): 5 s on 16 vCPUs (AMD EPYC).", "HSE06 band edges of a bulk crystal in our DFT code (6 atoms): 6 s on 16 vCPUs (AMD EPYC).", "r²SCAN+rVV10 relaxation of a slab in our DFT code, 3 runs (72 to 252 atoms): 58 to 3,232 s each on 16 vCPUs (AMD EPYC, Intel Xeon).", "r²SCAN+rVV10 single point of a slab in our DFT code (252 atoms): 281 s on 60 vCPUs (Intel Xeon).", "r²SCAN+rVV10 single point of a slab in our DFT code, 2 runs (72 to 180 atoms): 30 to 338 s each on 16 vCPUs (Intel Xeon)."]}